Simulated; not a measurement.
{"formula": "PaSc2Co2", "space_group": "Immm", "property": "orbital make-up of the electronic states", "method": {"name": "r²SCAN, with Löwdin's projections of the states", "program": "our DFT code", "known_error": "In our tests on 61 crystals, our DFT code and VASP agreed within 0.05 eV on a centre and 1 point on a share nine times in ten, but another choice of orbitals often changes a share by 10 to 60% of itself, and typically moves a centre by 0.1 eV, or by 0.3 for an early metal's d and 0.7 for a metal's p."}, "notes": ["Our DFT code projects the states on free atoms' orbitals, made orthogonal by Löwdin's method, and our own script averages over energy, so counts and shares are approximate.", "A shell's centre is the mean energy of the middle 80% of its filled states, over all its element's atoms, and its marks are the means around their 10% and 90% points. Its count includes its share of the bonds, so a formally empty shell has one too.", "Energies are from the Fermi level, and states are counted down to −12 eV, or −17 for Pa 6d and Sc 3d. A shell may have gaps between its marks, so its centre is a mean and needn't be a level. Weight in a distant band can pull a mark far out, and the centre too.", "In reality the 5f states of Pa are much changed by spin–orbit coupling and by correlation, which are left out, so their figures are only a rough guide.", "Densities of states are of both spins, and are converged to about 5%, except beside narrow peaks and in dips. Those at the Fermi level are averaged over about 0.1 eV, so beside a steep edge they take in its tail.", "The rest of the states lies in shells that aren't named, such as most elements' outer s, or in no orbital, as between the atoms. Most metals' empty p shells aren't projected on, so their neighbours' counts and shares take in part of that weight.", "The d shells of Pa and Sc are wide enough to take in part of the neighbours' states, so their weight in the filled states and at the Fermi level can be too high.", "The remaining notes are on the crystal's structure and ground state.", "Few compounds of Pa have been made, so a missing competing phase is likelier than usual.", "DFT can miss strong correlation in the 5f bands of protactinium, so the real states at the Fermi level may be quite different."], "structure": {"cell": {"a": 3.472, "b": 5.843, "c": 8.947}, "sites": [["Pa", "2a", 0, 0, 0], ["Sc", "4j", 0.5, 0, 0.3079], ["Co", "4h", 0, 0.2124, 0.5]], "relaxed_in": "r²SCAN", "starting_structure": "a guess, made by putting other elements into another crystal's structure, and relaxing or resizing it with learned potentials"}, "values": {"filled_shells": {"Pa 6d": {"electrons_per_atom": 3.9, "centre_eV": -2.52, "lower_mark_eV": -4.1, "upper_mark_eV": -0.5}, "Pa 5f": {"electrons_per_atom": 1.8, "centre_eV": -1.7, "lower_mark_eV": -2.8, "upper_mark_eV": -0.4}, "Sc 3d": {"electrons_per_atom": 1.7, "centre_eV": -1.58, "lower_mark_eV": -3.4, "upper_mark_eV": -0.2}, "Co 3d": {"electrons_per_atom": 7.9, "centre_eV": -2.2, "lower_mark_eV": -3.3, "upper_mark_eV": -1.1}}, "states_at_the_fermi_level_per_eV_per_atom": 0.89, "mean_states_per_eV_per_atom_in_ranges_from_the_fermi_level": {"−1.5 to 0 eV": 0.89, "−0.3 to 0 eV": 0.9, "0 to 0.3 eV": 0.84, "0 to 1.5 eV": 1.16}, "shares_at_the_fermi_level_percent": {"Sc 3d": 36, "Co 3d": 25, "Pa 6d": 17, "Pa 5f": 13, "the rest": 10}, "states_at_the_fermi_level_per_eV_per_atom_of_its_element": {"Pa 6d": 0.77, "Pa 5f": 0.57, "Sc 3d": 0.8, "Co 3d": 0.55}}, "ground_state": {"method": "r²SCAN", "program": "our DFT code", "energy_above_hull_meV_per_atom": 0, "magnetic_order": "none"}, "notes_on_the_results": {"notes": ["Within 1.5 eV of the Fermi level the density of states, per eV and atom and averaged over about 0.1 eV, is highest (2.86) at the upper end of that range. Within 1.5 eV of the Fermi level it is lowest (0.58) at −0.60 eV."]}, "run_times": {"this_property": ["Our DFT code, r²SCAN single point with density of states (5 atoms, 12×12×12 k-mesh, 22×22×22 k-mesh for the density of states): 57 s on 16 vCPUs (Intel Xeon)."]}}